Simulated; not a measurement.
{"formula": "FrRb5Zn2O5", "space_group": "Cm", "property": "Bader charges", "method": {"name": "r²SCAN, with Bader's analysis of the density", "program": "our DFT code", "known_error": "In our tests on over 100 crystals, our DFT code's and VASP's mean charges of an element differed by 0.01 e in the median, and by about 0.3 e at most, in perchlorates, where our DFT code's match a calculation with all the electrons."}, "notes": ["A Bader charge is not an oxidation state: in a salt it's usually smaller, and in an alloy it also counts how the atoms share the space.", "Our own script averages the atoms' charges, and gives any maximum of the density on a bond between two like atoms of a non-metal or metalloid to those atoms.", "The values leave out spin–orbit coupling.", "The remaining notes are on the crystal's structure and ground state.", "Nearly all the compounds of Fr from which the hull is built are copies of like elements' compounds, so a missing competing phase is likelier than usual.", "The gap of an oxide of Zn, Cd, In or tetravalent Sn in r²SCAN is often half the real one."], "structure": {"cell": {"a": 7.107, "b": 12.014, "c": 6.93, "beta": 92.85}, "sites": [["Fr", "2a", 0, 0, 0], ["Rb", "2a", 0.3073, 0, 0.614], ["Rb", "4b", 0.1575, 0.2831, 0.7859], ["Rb", "4b", 0.1619, 0.2674, 0.2951], ["Zn", "2a", 0.4553, 0, 0.1216], ["Zn", "2a", 0.8523, 0, 0.4918], ["O", "2a", 0.6082, 0, 0.3582], ["O", "4b", 0.3661, 0.1357, 0.0169], ["O", "4b", 0.4627, 0.3633, 0.5592]], "relaxed_in": "r²SCAN", "starting_structure": "a guess, made by putting other elements into another crystal's structure, with its cell estimated from like compounds, by learned potentials and a fit to DFT's volumes"}, "values": {"mean_charges_e": {"Fr": 0.78, "Rb": 0.8, "Zn": 1.06, "O": -1.38}, "mean_basin_volumes_Å3": {"Fr": 40.4, "Rb": 26.1, "Zn": 15.1, "O": 18.9}}, "ground_state": {"method": "r²SCAN", "program": "our DFT code", "energy_above_hull_meV_per_atom": 0, "magnetic_order": "none"}, "run_times": {"this_property": ["Our DFT code, r²SCAN single point with Bader charges (13 atoms, 128 k-points): 1.7 min on 4 vCPUs (Intel Xeon)."]}}